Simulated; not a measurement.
{"formula": "Y3CuSn2", "space_group": "Pnma", "property": "orbital make-up of the electronic states", "method": {"name": "r²SCAN, with Löwdin's projections of the states", "program": "our DFT code", "known_error": "In our tests on 61 crystals, our DFT code and VASP agreed within 0.05 eV on a centre and 1 point on a share nine times in ten, but another choice of orbitals often changes a share by 10 to 60% of itself, and typically moves a centre by 0.1 eV, or by 0.3 for an early metal's d and 0.7 for a metal's p."}, "notes": ["Our DFT code projects the states on free atoms' orbitals, made orthogonal by Löwdin's method, and our own script averages over energy, so counts and shares are approximate.", "A shell's centre is the mean energy of the middle 80% of its filled states, over all its element's atoms, and its marks are the means around their 10% and 90% points. Its count includes its share of the bonds, so a formally empty shell has one too.", "Energies are from the Fermi level, and states are counted down to −12 eV, or −17 for Y 4d, Sn 5s and Sn 5p. A shell may have gaps between its marks, so its centre is a mean and needn't be a level. Weight in a distant band can pull a mark far out, and the centre too.", "Densities of states are of both spins, and are converged to about 5%, except beside narrow peaks and in dips. Those at the Fermi level are averaged over about 0.1 eV, so beside a steep edge they take in its tail.", "The rest of the states lies in shells that aren't named, such as most elements' outer s, or in no orbital, as between the atoms. Most metals' empty p shells aren't projected on, so their neighbours' counts and shares take in part of that weight.", "The d shell of Y is wide enough to take in part of the neighbours' states, so its weight in the filled states and at the Fermi level can be too high.", "These states are calculated without spin–orbit coupling, which would split Sn 5p."], "structure": {"cell": {"a": 11.952, "b": 4.406, "c": 11.844}, "sites": [["Y", "4c", 0.0578, 0.25, 0.1257], ["Y", "4c", 0.2206, 0.25, 0.7963], ["Y", "4c", 0.374, 0.25, 0.0591], ["Cu", "4c", 0.1345, 0.25, 0.3582], ["Sn", "4c", 0.3099, 0.25, 0.4962], ["Sn", "4c", 0.4846, 0.25, 0.8155]], "relaxed_in": "r²SCAN", "starting_structure": "a guess, made by putting other elements into a known structure and scaling its cell"}, "values": {"filled_shells": {"Y 4d": {"electrons_per_atom": 2.0, "centre_eV": -1.78, "lower_mark_eV": -5.7, "upper_mark_eV": -0.2}, "Cu 3d": {"electrons_per_atom": 9.7, "centre_eV": -3.32, "lower_mark_eV": -3.7, "upper_mark_eV": -2.5}, "Sn 5s": {"electrons_per_atom": 1.4, "centre_eV": -7.64, "lower_mark_eV": -8.4, "upper_mark_eV": -5.1}, "Sn 5p": {"electrons_per_atom": 3.3, "centre_eV": -2.16, "lower_mark_eV": -4.1, "upper_mark_eV": -0.9}}, "states_at_the_fermi_level_per_eV_per_atom": 0.58, "mean_states_per_eV_per_atom_in_ranges_from_the_fermi_level": {"−1.5 to 0 eV": 0.69, "−0.3 to 0 eV": 0.68, "0 to 0.3 eV": 0.44, "0 to 1.5 eV": 0.63}, "shares_at_the_fermi_level_percent": {"Y 4d": 72, "Sn 5p": 13, "Cu 3d": 3, "the rest": 12}, "states_at_the_fermi_level_per_eV_per_atom_of_its_element": {"Y 4d": 0.84, "Cu 3d": 0.091, "Sn 5s": 0.008, "Sn 5p": 0.22}}, "ground_state": {"method": "r²SCAN", "program": "our DFT code", "energy_above_hull_meV_per_atom": 27, "magnetic_order": "none"}, "notes_on_the_results": {"notes": ["Within 1.5 eV of the Fermi level the density of states, per eV and atom and averaged over about 0.1 eV, is highest (1.05) at −1.45 eV. It stays above half of that from −2.03 to −0.83 eV, which reaches beyond those 1.5 eV. Within 1.5 eV of the Fermi level it is lowest (0.25) at −0.60 eV."]}, "run_times": {"this_property": ["Our DFT code, r²SCAN single point with density of states (24 atoms, 72 k-points, 540-point k-mesh for the density of states): 2.9 min on 16 vCPUs (Intel Xeon)."]}}